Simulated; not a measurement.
{"property": "ideal tensile strength", "host": "TaAl3", "host_structure": "D0₂₂", "load": "tension along [0 0 1]", "hydrostatic_pressure_GPa": 4, "series": ["The ideal strength of D0₂₂ TaAl3 in tension along [0 0 1], by pressure"], "definition": "The crystal is stretched along [0 0 1], which is z, with its atoms and the other five stresses relaxed. The x axis is along [1 0 0]. The pressure, which is negative in tension, is applied first and kept. Strains are from that state, and stresses are beyond it. The ideal strength is the first peak of the true stress against the engineering strain, along a path that keeps the cell's periodicity and the symmetry that the load leaves. It is an upper bound for a crystal with no defects, and real ones usually fail far below it.", "method": "r²SCAN, PBEsol and RPBE each relaxed the crystal and followed its own path, in VASP 6.6.1 (a patched build), in a cell of 4 atoms with 3,087 k-points and Methfessel–Paxton smearing of 0.2 eV. All values are from plane waves to 600 eV and the PAW datasets Ta_sv_GW and Al. Stresses were corrected for the basis's Pulay stress. An optimiser of ours relaxed whatever the load's symmetry leaves free, until what was left should change the stress by about 1% or 0.02 GPa, though a point, even the peak, can be some 6% high where the crystal is about to give way. The highest point was then nudged, within that symmetry, and relaxed again more tightly. A fall of under 2% or 0.12 GPa isn't counted as a peak. The peak is the highest calculated point, so its strain can be off by half a step, and its stress can be about 2% low. The runs had no spin, and at the highest stress a start from parallel moments found no lower state. r²SCAN's path was tested near its highest stress, and further back if it was unstable there. The test took the phonons by finite displacements (Phonopy), at the 8 wavevectors of a supercell of 32 atoms with 128 k-points, and long waves in every direction from the elastic constants under that stress. It misses instabilities at other wavevectors, and any that has healed by that strain. Wavevectors are in the conventional cell's reciprocal vectors. A long wave's stiffness isn't given where a phonon at Γ is imaginary. There is no spin–orbit coupling, zero-point motion or temperature.", "known_errors": "Values of this sort haven't been checked against measurements. In a sample of cases, a finer k-mesh with less smearing moved most peaks by under 1%, but several metals' by up to 7%. Where a curve pauses, the mesh can also decide whether that pause counts as the first peak, and so change the value severalfold. Single points in a second code, our DFT code, on the same structures gave most peak stresses within 2%, and all over 1 GPa within 6%. A metal's first slope is less certain than its peak. ", "peak_stress_GPa": {"r2SCAN": 37.6, "PBEsol": 35.9, "RPBE": 32.5}, "agreement": "The methods span 5.1 GPa, or 14% of their mean size.", "strain_at_the_peak_percent": {"r2SCAN": 25.0, "PBEsol": 25.0, "RPBE": 25.0}, "how_the_path_ends": {"r2SCAN, PBEsol and RPBE": "The stress passes through a smooth peak."}, "earlier_instability": "In r²SCAN the path becomes unstable at about 16.4% strain and 33.4 GPa, which is 89% of its highest stress, by a soft phonon at q = (0.5, 0.5, 0). Beyond that the crystal would leave this path. It may fail there, or turn into a less symmetric form that carries more, which wasn't followed.", "unstrained_crystal": {"space_group": "I4/mmm (139)", "conventional_cell_to_which_the_indices_refer": {"r2SCAN": {"a_ang": 3.8, "c_ang": 8.419}, "PBEsol": {"a_ang": 3.796, "c_ang": 8.424}, "RPBE": {"a_ang": 3.844, "c_ang": 8.523}}, "structure_r2SCAN": {"cell_ang": [[-1.9, 1.9, 4.209], [1.9, -1.9, 4.209], [1.9, 1.9, -4.209]], "atoms_ang": ["Ta 0.000 0.000 0.000", "Al 0.000 0.000 4.209", "Al 0.000 1.900 2.105", "Al 1.900 0.000 2.105"]}}, "path_r2SCAN": {"columns": ["strain_percent", "stress_GPa", "enthalpy_meV_per_atom", "volume_change_percent", "strain_along_x_percent", "strain_along_y_percent", "the_Ta–Al_bond_that_stretches_most_ang"], "rows": ["0.0 | 0.0 | 0.0 | 0.0 | 0.0 | 0.0 | 2.835", "1.0 | 3.01 | 1.4 | 0.7 | -0.2 | -0.2 | 2.849", "2.5 | 7.31 | 8.7 | 1.7 | -0.4 | -0.4 | 2.87", "5.0 | 13.9 | 33.8 | 3.6 | -0.7 | -0.7 | 2.906", "7.5 | 19.7 | 73.1 | 5.5 | -1.0 | -1.0 | 2.943", "10.0 | 24.7 | 124.9 | 7.4 | -1.2 | -1.2 | 2.981", "12.5 | 28.9 | 187.1 | 9.5 | -1.3 | -1.3 | 3.02", "15.0 | 32.1 | 257.5 | 11.6 | -1.5 | -1.5 | 3.059", "17.5 | 34.5 | 334.0 | 13.6 | -1.7 | -1.7 | 3.099", "20.0 | 36.1 | 414.9 | 15.7 | -1.8 | -1.8 | 3.14", "22.5 | 37.2 | 498.7 | 17.7 | -2.0 | -2.0 | 3.181", "25.0 | 37.6 | 583.9 | 19.8 | -2.1 | -2.1 | 3.222", "27.5 | 37.6 | 669.4 | 22.0 | -2.2 | -2.2 | 3.264", "30.0 | 37.1 | 754.2 | 24.1 | -2.3 | -2.3 | 3.306", "32.5 | 36.3 | 837.3 | 26.2 | -2.4 | -2.4 | 3.349"]}, "tests_of_stability_r2SCAN": {"columns": ["strain_percent", "lowest_phonon", "stiffness_of_the_softest_long_wave_GPa"], "rows": ["15.0 | 1.19 THz at q = (0.5, 0.5, 0) | 36.5", "17.5 | 1.04i THz at q = (0.5, 0.5, 0) | 28.6", "20.0 | 1.91i THz at q = (0.5, 0.5, 0) | 18.8", "22.5 | 2.59i THz at q = (0.5, 0.5, 0) | –"]}, "path_PBEsol_strain_percent_and_stress_GPa": "0.0 0.03; 1.0 2.91; 2.5 7.04; 5.0 13.4; 7.5 18.9; 10.0 23.7; 12.5 27.6; 15.0 30.6; 17.5 32.9; 20.0 34.5; 22.5 35.5; 25.0 35.9; 27.5 35.9; 30.0 35.6; 32.5 34.9", "path_RPBE_strain_percent_and_stress_GPa": "0.0 0.0; 1.0 2.68; 2.5 6.51; 5.0 12.4; 7.5 17.5; 10.0 21.8; 12.5 25.3; 15.0 28.0; 17.5 30.0; 20.0 31.4; 22.5 32.2; 25.0 32.5; 27.5 32.4; 30.0 32.0; 32.5 31.4", "at_the_highest_stress_r2SCAN": {"space_group": "I4/mmm (139)", "stresses_xx_yy_zz_yz_xz_xy_GPa_tension_positive": [-0.05, -0.05, 37.6, 0.0, 0.0, 0.0], "bonds_in_the_cell_with_their_lengths_unstrained_and_here_ang": ["8 Ta–Al: 2.84 to 3.22", "8 Al–Al: 2.84 to 3.22", "4 Ta–Al: 2.69 to 2.63", "4 Al–Al: 2.69 to 2.63"], "structure": {"cell_ang": [[-1.86, 1.86, 5.262], [1.86, -1.86, 5.262], [1.86, 1.86, -5.262]], "atoms_ang": ["Ta 0.000 0.000 0.000", "Al 0.000 0.000 5.262", "Al 0.000 1.860 2.631", "Al 1.860 0.000 2.631"]}}, "run_times": ["r²SCAN relaxation of the crystal, in VASP, 2 runs (4 atoms): 364 to 631 s each on 16 vCPUs (AMD EPYC).", "r²SCAN relaxations along the path, in VASP, 2 runs (4 atoms): 706 to 1,204 s each on 16 vCPUs (AMD EPYC, Intel Xeon).", "r²SCAN single point at the peak, and a trial of moments, in VASP (4 atoms): 420 s on 16 vCPUs (AMD EPYC).", "r²SCAN phonons and stiffness of the unstrained crystal, in VASP (32 atoms): 1,838 s on 32 vCPUs (Intel Xeon).", "r²SCAN phonons and stiffness of the strained crystal, in VASP, 4 runs (32 atoms): 2,576 to 3,326 s each on 32 vCPUs (AMD EPYC, Intel Xeon).", "PBEsol relaxation of the crystal, in VASP (4 atoms): 95 s on 16 vCPUs (AMD EPYC).", "PBEsol relaxations along the path, in VASP (4 atoms): 702 s on 16 vCPUs (Intel Xeon).", "RPBE relaxation of the crystal, in VASP (4 atoms): 91 s on 16 vCPUs (AMD EPYC).", "RPBE relaxations along the path, in VASP (4 atoms): 776 s on 16 vCPUs (AMD EPYC)."]}